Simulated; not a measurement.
{"title": "Diffusion of Ta through NbB₂, as an interstitial", "series": ["Guests in NbB₂, between the sites", "Ta in conducting borides, oxides and phosphides, between the sites"], "method": "Plane-wave PAW DFT in our DFT code, in a neutral periodic cell of the ideal crystal, of fixed size, at 0 K, with no zero-point energy or spin–orbit coupling. The learned potential PET-OMat-S 1.0 proposed starting structures, and gives none of the values. r²SCAN relaxed them with quicker settings: a 2×2×2 k-mesh, a smearing of 0.2 eV, coarser grids, larger cores for a host's late metals, and plane waves that fade out around 390 eV. r²SCAN's energies are single points at those structures, on a 6×6×5 mesh (interpolated from a coarser one) with that cutoff at 390 eV and a search for lower electronic and magnetic states, and are extrapolated from a smearing of 0.1 eV to none. PBEsol, RPBE and optB86b-vdW gave single points on the coarse mesh, with spin only where r²SCAN has moments and with those structures stretched to each one's own lattice, and take r²SCAN's correction for the mesh. Tantalum has 13 valence electrons.", "search": "The potential found 61 forms and tried 260 paths between them. r²SCAN then made 38 relaxations, screened the saddles that could matter by single points, and made 44 climbing-image elastic bands, from bent starts. No saddle's vibrations were calculated. The search lets the guest push out a host atom that stays near, but adds no other defect to the ideal crystal. This is diffusion through the perfect lattice, while in a real film grain boundaries are often much faster.", "definitions": "The migration barrier is the highest saddle of the lowest path found on which the guest can travel without end, over the defect's lowest form. The highest saddle over the guest's own element is the solution energy plus the barrier. The guest comes from body-centred cubic Ta. A relaxation volume is by how much the defect would swell the crystal at a fixed shape (which the bulk modulus also assumes), and directions are on the conventional cell's three axes.", "known_errors": "Interstitials' barriers in compounds haven't been checked against measurements. In tests, a final mesh 1.6 times as dense moved 9 barriers by 0.01 eV on average (0.4% of their size, and 0.03 eV at most), and 21 vacancies' formation energies by 0.03 eV on average (1.4% of their size, and 0.13 eV at most). Cells of twice the size moved 14 barriers by 0.09 eV on average (3.0% of their size, and 0.39 eV at most), and 12 vacancies' formation energies by 0.07 eV on average (2.3% of their size, and 0.29 eV at most). VASP in our DFT code's place moved 7 barriers by 0.01 eV on average (0.3% of their size, and 0.02 eV at most), and 4 vacancies' formation energies by 0.01 eV on average (0.3% of their size, and 0.02 eV at most). The search can miss a lower path or form. Of 53 routes that a test searched again, twice as hard and with other potentials, 4 ended with a saddle or a resting form over 0.1 eV lower, and 2 with one that much higher, by up to 23% of the barrier. ", "host": {"name": "NbB₂", "structure": "AlB₂ type", "space_group": "P6/mmm (191)", "r²SCAN lattice constants, Å": [3.102, 3.102, 3.324], "r²SCAN bulk modulus, GPa": 297, "supercell": "192 sites, at least 12.41 Å from their images", "formation energy, eV per atom": {"r²SCAN": -0.75, "PBEsol": -0.79, "RPBE": -0.71, "optB86b-vdW": -0.74}, "r²SCAN mean Bader charges, e": {"Nb": 1.42, "B": -0.71}}, "values": {"migration barrier, eV": {"r²SCAN": 1.32, "PBEsol": 1.16, "RPBE": 1.21, "optB86b-vdW": 1.15}, "solution energy, eV": {"r²SCAN": 11.23, "PBEsol": 11.46, "RPBE": 10.89, "optB86b-vdW": 11.06}, "highest saddle over the guest's own element, eV": {"r²SCAN": 12.55, "PBEsol": 12.62, "RPBE": 12.1, "optB86b-vdW": 12.2}, "directions": "That barrier is for travel within the (0 0 1) plane or any equivalent.", "migration barrier in all three dimensions (an upper bound), eV": {"r²SCAN": 2.27, "PBEsol": 2.09, "RPBE": 2.26, "optB86b-vdW": 2.11}, "agreement": "r²SCAN, PBEsol, RPBE and optB86b-vdW put the migration barrier from 1.15 to 1.32 eV, a spread of 13% of r²SCAN's value."}, "rates": {"about": "Each is log₁₀ of a rate in s⁻¹, as ν exp(−E/kT) with that functional's energy. ν is 20 THz, the frequency in a sine-shaped well of the limiting hop's r²SCAN height, length and mass. That leaves out the entropy and the number of equivalent hops, which can add two or more decades, and an error of 0.1 eV is 0.75 decades at 400 °C.", "one interstitial's passages over the highest saddle": {"100 °C": {"r²SCAN": -4.5, "PBEsol": -2.3, "RPBE": -3.0, "optB86b-vdW": -2.2}, "400 °C": {"r²SCAN": 3.4, "PBEsol": 4.6, "RPBE": 4.3, "optB86b-vdW": 4.7}, "800 °C": {"r²SCAN": 7.1, "PBEsol": 7.9, "RPBE": 7.6, "optB86b-vdW": 7.9}}}, "the lowest form, in r²SCAN": {"form": "The guest lies off the sites, 0.9 Å from the nearest. Empty or shared sites: B (0.9 Å from the guest), B (0.9 Å from the guest), Nb (2.2 Å from the guest). An atom of B (2.2 Å from the guest) lies off the sites, 1.63 Å from an atom of B. An atom of B (2.2 Å from the guest) lies off the sites, 1.63 Å from an atom of B. An atom of Nb (2.6 Å from the guest) lies off the sites, 2.12 Å from an atom of B.", "guest's nearest atoms' distances, Å": {"B": [2.23, 2.23, 2.39, 2.4, 2.44, 2.45], "Nb": [2.56, 2.57, 2.58, 2.62]}, "guest's Bader charge, e": 0.9, "guest's Bader volume, Å³": 12.4, "guest's moment, μB": 0.0, "relaxation volume, Å³": 30.0, "atoms around the guest (x y z from it, Å)": "B -0.91 0.08 2.03; B 0.51 -0.73 2.05; B 2.33 0.51 -0.12; B -0.73 2.28 -0.12; B -2.36 -0.57 -0.19; B 0.69 -2.34 -0.19; Nb 0.86 1.52 1.88; Nb -0.85 -1.48 -1.92; Nb 0.85 1.47 -1.95; Nb -1.10 -1.93 1.39; Nb 2.44 -1.38 1.44; Nb -2.29 1.31 -1.74; Nb 2.28 -1.32 -1.75; Nb -2.42 1.44 1.45; B 2.33 2.26 -0.09; B 0.79 3.15 -0.08; B -2.44 -2.36 -0.28; B -0.82 -3.29 -0.29"}, "the highest saddle, in r²SCAN": {"on a hop in which": "an atom of B moves 0.81 Å", "that atom's nearest atoms' distances, Å": {"B": [1.64, 1.94], "Nb": [2.07, 2.07], "Ta": [2.07]}, "guest's nearest atoms' distances, Å": {"B": [2.04, 2.07, 2.12, 2.14], "Nb": [2.63, 2.65]}, "guest's Bader charge, e": 0.51, "guest's Bader volume, Å³": 12.5, "guest's moment, μB": 0.0, "relaxation volume, Å³": 29.0, "atoms around the guest (x y z from it, Å)": "B -1.70 1.06 -0.38; B -1.04 0.63 1.68; B 0.17 -2.10 -0.13; B 1.91 0.96 -0.14; Nb -1.49 -1.39 1.66; Nb -1.47 -0.98 -1.97; Nb 1.84 -1.01 1.61; Nb 0.46 2.06 1.61; Nb 0.16 1.83 -1.94; Nb 1.76 -0.97 -1.85; B -2.97 -0.07 -0.21; B -1.39 2.72 -0.22; B 0.14 -0.04 3.06; B -1.40 -2.84 -0.18; B 1.79 2.70 -0.18; B 1.74 -2.80 -0.14; B 3.33 -0.04 -0.14; B -2.92 -1.87 -0.18; B 0.17 -0.05 -3.48"}, "path": {"about": "Energies here are r²SCAN's with the quicker settings, over form A, which is the lowest with the final ones. These hops can be repeated without end, and each round advances the guest by 1.55 Å along [1 0 0] on average.", "forms": {"A": {"energy, eV": 0.0, "form": "The guest lies off the sites, 0.9 Å from the nearest. Empty or shared sites: B (0.9 Å from the guest), B (0.9 Å from the guest), Nb (2.2 Å from the guest). An atom of B (2.2 Å from the guest) lies off the sites, 1.63 Å from an atom of B. An atom of B (2.2 Å from the guest) lies off the sites, 1.63 Å from an atom of B. An atom of Nb (2.6 Å from the guest) lies off the sites, 2.12 Å from an atom of B."}, "B": {"energy, eV": 0.11, "form": "The guest lies off the sites, 0.86 Å from the nearest. Empty or shared sites: B (0.9 Å from the guest), B (0.9 Å from the guest). An atom of B (2.1 Å from the guest) lies off the sites, 1.59 Å from an atom of B. An atom of B (2.3 Å from the guest) lies off the sites, 1.6 Å from an atom of B."}, "C": {"energy, eV": 0.79, "form": "The guest is on a site of B, 0.59 Å from its centre. Empty or shared site: B (1.2 Å from the guest). An atom of B (2.1 Å from the guest) lies off the sites, 1.59 Å from an atom of B. An atom of B (2.1 Å from the guest) lies off the sites, 1.59 Å from an atom of B."}, "D": {"energy, eV": 0.37, "form": "The guest is on a site of B, 0.22 Å from its centre. Empty or shared site: B (1.7 Å from the guest). An atom of B (2.1 Å from the guest) lies off the sites, 1.57 Å from an atom of B. An atom of B (2.1 Å from the guest) lies off the sites, 1.57 Å from an atom of B."}, "E": {"energy, eV": 0.82, "form": "The guest is on a site of B, 0.12 Å from its centre. An atom of B (2.1 Å from the guest) lies off the sites, 1.65 Å from an atom of B."}, "F": {"energy, eV": 1.03, "form": "The guest is on a site of B, 0.47 Å from its centre. An atom of B (2.1 Å from the guest) lies off the sites, 1.58 Å from an atom of B."}, "G": {"energy, eV": 1.1, "form": "The guest is on a site of B, 0.23 Å from its centre. An atom of B (2.1 Å from the guest) lies off the sites, 1.58 Å from an atom of B."}}, "hops": [{"from": "A", "to": "B", "in which": "an atom of B moves 1.43 Å and an atom of B moves 1.4 Å", "top, eV": 0.56}, {"from": "B", "to": "C", "in which": "an atom of B moves 1.71 Å", "top, eV": 1.09}, {"from": "C", "to": "D", "in which": "an atom of B moves 1.22 Å", "top, eV": 0.98}, {"from": "D", "to": "E", "in which": "an atom of B moves 0.69 Å and an atom of B moves 0.65 Å", "top, eV": 0.84}, {"from": "E", "to": "F", "in which": "an atom of B moves 0.81 Å", "top, eV": 1.36}, {"from": "F", "to": "G", "in which": "an atom of B moves 1.15 Å", "top, eV": 1.23}, {"from": "G", "to": "G", "in which": "the guest moves 0.39 Å", "top, eV": 1.1}, {"from": "G", "to": "F", "in which": "an atom of B moves 1.15 Å", "top, eV": 1.23}, {"from": "F", "to": "E", "in which": "an atom of B moves 0.81 Å", "top, eV": 1.36}, {"from": "E", "to": "D", "in which": "an atom of B moves 0.69 Å and an atom of B moves 0.65 Å", "top, eV": 0.84}, {"from": "D", "to": "C", "in which": "an atom of B moves 1.22 Å", "top, eV": 0.98}, {"from": "C", "to": "B", "in which": "an atom of B moves 1.71 Å", "top, eV": 1.09}, {"from": "B", "to": "A", "in which": "an atom of B moves 1.43 Å and an atom of B moves 1.4 Å", "top, eV": 0.56}]}, "notes_on_the_results": {"doubts": ["In r²SCAN this ideal crystal would gain by forming vacancies at any chemical potentials, so a real one probably differs from it, and nothing is given for an equilibrium."]}, "run_times": ["r²SCAN relaxation of the perfect supercell, in our DFT code (192 atoms): 84 s on 16 vCPUs (AMD EPYC).", "r²SCAN single points at the full cutoff, on the fine mesh with a search for lower electronic states, and on the coarse mesh, in our DFT code (192 atoms): 821 s on 16 vCPUs (AMD EPYC).", "single points in PBEsol, RPBE, optB86b-vdW, in our DFT code (192 atoms): 158 s on 8 vCPUs (AMD EPYC).", "relaxations of a reference crystal or molecule in each functional, in our DFT code, 8 runs (1 to 36 atoms): 5 to 49 s each on 8 vCPUs (AMD EPYC).", "a search for forms and paths with the learned potential PET-OMat-S 1.0, which only proposes structures, 2 runs (193 atoms): 7,389 to 10,173 s each on 8 vCPUs (AMD EPYC, Intel Xeon).", "a stretch of the search for the lowest path, which is many r²SCAN relaxations and elastic bands, in our DFT code (193 atoms): 1,213 s on one H100.", "r²SCAN single points at the full cutoff, on the fine mesh with a search for lower electronic states, and on the coarse mesh, in our DFT code, 9 runs (193 atoms): 31 to 39 s each on one H100.", "single points in PBEsol, RPBE, optB86b-vdW, in our DFT code (193 atoms): 53 s on one H100."]}